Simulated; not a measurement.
{"material": "Fd-3m ZnAl₂O₄(110) on Pca2₁ Bi₂MoO₆(100)", "family": "junctions of semiconductors and insulators", "design": {"substrate": "Bi2MoO6", "film": "ZnAl2O4", "fit": 1}, "method": "One abrupt interface between two stoichiometric slabs in vacuum, at 0 K, with the film strained to the substrate. Indices are on the axes of each space group's standard setting. Each crystal was relaxed beforehand in r²SCAN+rVV10 in VASP. The learned potential PET-MAD ranked its faces and endings, and with D3 chose the arrangement, and but for magnetic metals and some other magnets set the film's thinning and inner displacements and each slab's far face, which DFT holds as they are. r²SCAN+rVV10 in our DFT code (PAW, 480 eV, dipole correction) relaxed up to 6 Å on each side of the interface, and the same atoms of each slab alone, for up to three pairs of endings. The values are those of the pair with the highest work of separation less the cost of its two cuts, which is the potential's less what the bare slabs gain in DFT. Band edges are those of the unstrained bulk crystals in HSE06, plus any spin–orbit shift from r²SCAN in VASP, lined up by the atoms' potentials in each slab's middle, and followed to the interface along any field there.", "check_against_measurements": {"summary": "The valence offsets were compared with published measurements on 103 pairs, whatever face was measured, and the conduction offsets on 40, many of them derived from measured gaps. They were 0.91 and 0.93 eV off (root mean square). Half of the valence offsets were within 0.38 eV, but 19 missed by over 1 eV, and the worst by 3.9 eV. Sorted afterwards, those with a face that is said to be made neutral by a partly filled plane, or with a warning of a field, did no better than predicting no change, and those with a gap of over 6 eV were about 1.2 eV off. The work and the dipole are unchecked. About a fifth of the library was added after this comparison: most of its magnets, ordered alloys and semimetals, every crystal of over 24 atoms, and those with Pr, Nd or a noble gas.", "properties": {"valence offset": {"bar": "missed, with a mean error in a change of 0.92 eV, against a bar of 0.35 and 1.76 for predicting no change", "least_change_taken_as_resolved": "0.95 eV"}, "conduction offset": {"bar": "missed, with a mean error in a change of 0.70 eV, against a bar of 0.35 and 1.42 for predicting no change", "least_change_taken_as_resolved": "0.95 eV"}}}, "known_limit": "Our DFT code often warns that a k-mesh, which is shifted off Γ, lacks the crystal's symmetry. For 107 bulk crystals with that warning, the HSE06 gaps were within 0.1 eV of VASP's. Its effect on the slabs is untested.", "warnings": ["Only those faces of Bi₂MoO₆ that have small cells were tried, so it may have one of lower energy.", "Nothing tests how far the two crystals would react in time, or whether this interface could be grown. Other faces, endings or oxygen contents can give very different values."], "caution": "Some of these results are doubtful; see the notes after them.", "substrate": {"formula": "Bi2MoO6", "space_group": "Pca2_1", "lattice_lengths_A": [5.474, 16.184, 5.473], "face": "(100)", "cells_in_the_ending": 1, "outer_planes_before_relaxing": "O₃, O at 0.6 Å, Bi₂O₂ at 1.4 Å, Bi₂Mo₂ at 1.7 Å (the cut goes through a plane of O₆, and leaves it partly filled, with O₃)", "on_the_relaxed_bare_face": "each element's outermost atom lies at a depth of 0.0 Å for O, 0.8 Å for Bi and 1.3 Å for Mo", "hse06_gap_eV": 3.05, "r2scan_rvv10_gap_without_spin_orbit_coupling_eV": 2.25, "spin_orbit_coupling_included": true, "bare_ionisation_energy_eV": 7.75, "bare_electron_affinity_eV": 4.71}, "film": {"formula": "ZnAl2O4", "space_group": "Fd-3m", "lattice_lengths_A": [8.061, 8.061, 8.061], "face": "(110)", "cells_in_the_ending": 1, "outer_planes_before_relaxing": "AlO, O at 0.3 Å, Zn₂Al₂O₄ at 1.6 Å, Al₂O₂ at 2.9 Å (the cut goes through a plane of Al₂O₂, and leaves it partly filled, with AlO)", "on_the_relaxed_bare_face": "each element's outermost atom lies at a depth of 0.0 Å for O, 0.3 Å for Al and 1.2 Å for Zn", "note": "The lattice lengths are the unstrained crystal's, and the bare levels the strained film's.", "hse06_gap_eV": 6.04, "r2scan_rvv10_gap_without_spin_orbit_coupling_eV": 4.76, "spin_orbit_coupling_included": true, "bare_ionisation_energy_eV": 7.73, "bare_electron_affinity_eV": 1.69}, "fit": "2 cells of ZnAl₂O₄(110) on 1 of Bi₂MoO₆(100), with [1-10] along [001], in 88.6 Å² and 322 atoms; the film is strained by +0.4% and −4.0% in the plane and +0.9% along its normal", "values": {"valence_offset_eV": 0.02, "conduction_offset_eV": 3.02, "work_of_separation_J_per_m2": 1.89, "shortest_distance_across_A": 1.84, "interface_dipole_eV": -0.01, "alignment": "between types I and II, as the two valence edges are nearly level"}, "standard_errors": {}, "definitions": {"valence_offset_eV": "The film's valence edge less the substrate's.", "conduction_offset_eV": "The film's conduction edge less the substrate's.", "work_of_separation_J_per_m2": "The energy to part the interface into two relaxed slabs, with the film still strained.", "shortest_distance_across_A": "The shortest distance between an atom of the substrate and one of the film.", "interface_dipole_eV": "How far joining raises the film's levels against the substrate's, from where a common vacuum level puts them."}, "search": ["the learned potential PET-MAD, with D3's dispersion, relaxed 48 placings of 3 pairs of endings, and has a work of separation of 1.90 J/m² for this one", "Bi₂MoO₆ ends, before relaxing and in one cell of its face, in O₃, O at 0.6 Å, Bi₂O₂ at 1.4 Å, Bi₂Mo₂ at 1.7 Å (the cut goes through a plane of O₆, and leaves it partly filled, with O₃)", "ZnAl₂O₄ ends, before relaxing and in one cell of its face, in AlO, O at 0.3 Å, Zn₂Al₂O₄ at 1.6 Å, Al₂O₂ at 2.9 Å (the cut goes through a plane of Al₂O₂, and leaves it partly filled, with AlO)"], "other_endings": ["in the same DFT with Bi₂MoO₆ ending in another arrangement of the same planes, which ranks 0.39 J/m² behind: valence offset −0.19 eV, conduction offset +2.80 eV, dipole −0.04 eV and work of separation 1.50 J/m², with a bare ionisation energy of 7.58 eV for Bi₂MoO₆ and Al–O nearest across (its joined cell's furthest atom, of O, moved 2.28 Å; less sure, for a rearranged joined cell)", "in the same DFT with Bi₂MoO₆ ending in O, BiO at 0.8 Å, BiMoO at 1.2 Å, O₅ at 2.4 Å (the cut goes through a plane of O₄, and leaves it partly filled, with O), which ranks 0.83 J/m² behind: valence offset −0.88 eV, conduction offset +2.12 eV, dipole +0.02 eV and work of separation 0.97 J/m², with a bare ionisation energy of 6.83 eV for Bi₂MoO₆ and Al–O nearest across (its joined cell's furthest atom, of O, moved 0.87 Å)"], "bonding": "shortest distance across 1.84 Å (Al–O, the film's atom first); contacts within 1.17 times their covalent radii and 0.7 Å of both atoms' shortest: Al–O 6.8 per nm² at 1.84–2.00 Å, O–Mo 1.1 per nm² at 1.95 Å, Zn–O 2.3 per nm² at 2.02–2.14 Å, O–Bi 4.5 per nm² at 2.31–2.39 Å", "structure": {"cell_A": [[5.473, 0.0, 0.0], [0.0, 16.184, 0.0], [0.0, 0.0, 53.76]], "symbols": "O O O O O O Bi Bi Mo Mo Bi Bi O O O O O O O O O O O O Bi Bi Mo Mo Bi Bi O O O O O O O O O O O O Bi Bi Mo Mo Bi Bi O O O O O O O O O O O O Bi Bi Mo Mo Bi Bi O O O O O O O O O O O O Bi Bi Mo Mo Bi Bi O O O O O O O O O O O O Bi Bi Mo Mo Bi Bi O O O O O O O O O O O O Bi Bi Mo Mo Bi Bi O O O O O O O Al O Zn Zn Al Al O O O O O O Al Al O O Zn Zn Al Al O O O O O O Al Al O O Zn Zn Al Al O O O O O O Al Al O O Zn Zn Al Al O O O O O O Al Al O O Zn Zn Al Al O O O O O O Al Al O O Zn Zn Al Al O O O O O O Al Al O O Zn Zn Al Al O O O O O Al O O Al O Zn Zn Al Al O O O O O O Al Al O O Zn Zn Al Al O O O O O O Al Al O O Zn Zn Al Al O O O O O O Al Al O O Zn Zn Al Al O O O O O O Al Al O O Zn Zn Al Al O O O O O O Al Al O O Zn Zn Al Al O O O O O O Al Al O O Zn Zn Al Al O O O O O Al O", "substrate_atoms": 126, "positions_from_the_learned_potential_A": [[1.62, 3.78, 6.97], [3.43, 8.18, 7.08], [3.71, 16.05, 7.17], [3.98, 12.14, 7.35], [0.82, 13.6, 7.65], [3.8, 5.36, 7.68], [2.83, 14.69, 8.5], [5.03, 7.14, 7.81], [2.66, 4.1, 8.28], [5.42, 12.18, 8.3], [2.8, 9.57, 8.59], [5.06, 1.06, 8.22], [0.51, 10.44, 8.24], [3.34, 2.44, 8.68], [1.56, 4.74, 9.52], [1.95, 12.26, 9.61], [1.49, 16.1, 9.5], [4.36, 8.05, 9.63], [1.63, 8.14, 9.72], [4.22, 16.12, 9.82], [4.72, 12.56, 9.93], [4.21, 4.49, 10.17], [0.53, 2.42, 10.54], [3.42, 10.36, 10.82], [2.56, 1.27, 10.9], [0.11, 9.26, 11.04], [2.84, 12.1, 11.11], [0.1, 4.11, 11.17], [2.72, 6.79, 11.17], [5.44, 14.88, 11.28], [0.62, 5.87, 11.58], [3.19, 13.9, 11.49], [1.51, 11.81, 12.24], [2.04, 3.73, 12.25], [1.53, 0.03, 12.4], [4.36, 8.11, 12.42], [1.61, 8.12, 12.52], [4.28, 0.02, 12.54], [4.77, 3.78, 12.72], [4.2, 11.85, 12.82], [0.51, 13.89, 13.48], [3.34, 5.83, 13.55], [2.75, 14.92, 13.74], [0.08, 6.83, 13.76], [2.84, 4.06, 13.81], [0.1, 12.13, 13.9], [2.81, 9.36, 13.95], [0.02, 1.27, 13.97], [0.6, 10.36, 14.16], [3.25, 2.29, 14.23], [1.47, 4.33, 14.89], [2.03, 12.4, 14.98], [1.55, 16.16, 15.17], [4.35, 8.06, 15.18], [1.61, 8.06, 15.26], [4.28, 16.16, 15.27], [4.77, 12.4, 15.46], [4.2, 4.33, 15.56], [0.51, 2.29, 16.22], [3.34, 10.36, 16.29], [2.75, 1.27, 16.48], [0.08, 9.36, 16.5], [2.84, 12.13, 16.54], [0.1, 4.06, 16.64], [2.81, 6.83, 16.69], [0.02, 14.92, 16.7], [0.6, 5.83, 16.89], [3.25, 13.89, 16.96], [1.47, 11.85, 17.62], [2.03, 3.78, 17.72], [1.55, 0.02, 17.91], [4.35, 8.12, 17.92], [1.61, 8.12, 18.0], [4.28, 0.02, 18.01], [4.77, 3.78, 18.2], [4.2, 11.85, 18.3], [0.51, 13.89, 18.96], [3.34, 5.83, 19.03], [2.75, 14.92, 19.21], [0.08, 6.83, 19.23], [2.84, 4.06, 19.28], [0.1, 12.13, 19.38], [2.81, 9.36, 19.42], [0.02, 1.27, 19.44], [0.6, 10.36, 19.63], [3.25, 2.29, 19.7], [1.47, 4.33, 20.36], [2.03, 12.4, 20.46], [1.54, 16.18, 20.65], [4.39, 8.03, 20.7], [1.71, 8.05, 20.84], [4.24, 0.02, 20.75], [4.76, 12.47, 20.94], [4.25, 4.35, 21.02], [0.49, 2.26, 21.68], [3.44, 10.36, 21.67], [2.71, 1.35, 21.94], [0.18, 9.21, 22.08], [2.9, 12.07, 21.94], [0.08, 4.01, 22.17], [3.04, 6.85, 22.24], [5.47, 14.99, 22.14], [0.67, 5.75, 22.48], [3.19, 13.84, 22.5], [1.5, 11.66, 22.99], [1.95, 3.65, 23.27], [1.5, 0.07, 23.41], [4.54, 7.95, 23.44], [1.77, 8.06, 23.64], [4.31, 16.1, 23.59], [4.63, 3.76, 23.64], [4.11, 11.76, 23.75], [0.65, 13.73, 24.1], [2.78, 5.71, 24.89], [2.67, 14.9, 24.48], [0.55, 6.61, 24.62], [2.64, 3.6, 24.94], [0.17, 12.0, 24.51], [2.56, 9.42, 25.51], [5.44, 1.06, 25.4], [0.62, 10.31, 24.96], [3.1, 1.89, 25.06], [1.21, 3.71, 25.98], [1.21, 15.79, 26.48], [1.17, 7.88, 26.44], [5.29, 12.52, 26.2], [3.86, 12.34, 46.79], [3.85, 13.94, 46.25], [3.85, 15.76, 46.32], [3.85, 10.95, 45.5], [1.11, 12.93, 44.92], [2.6, 16.07, 44.96], [5.1, 16.07, 44.95], [5.15, 14.12, 45.02], [5.27, 9.73, 45.02], [2.55, 14.12, 45.02], [2.43, 9.73, 45.02], [3.85, 15.78, 43.66], [1.11, 16.05, 43.9], [1.11, 9.92, 43.77], [3.85, 13.9, 43.55], [3.85, 12.05, 43.51], [1.11, 11.77, 43.5], [1.11, 15.02, 42.22], [3.85, 0.79, 42.15], [5.2, 11.87, 42.22], [2.5, 11.87, 42.22], [2.32, 9.99, 42.21], [2.59, 13.8, 42.18], [5.37, 9.99, 42.21], [5.1, 13.8, 42.18], [1.11, 11.77, 40.94], [3.85, 12.02, 40.94], [3.85, 13.92, 40.77], [1.11, 9.87, 40.77], [1.11, 16.06, 40.61], [3.85, 15.82, 40.61], [3.85, 10.94, 39.33], [1.11, 12.85, 39.33], [2.48, 15.94, 39.33], [5.22, 15.94, 39.33], [5.08, 14.03, 39.33], [5.36, 9.76, 39.33], [2.62, 14.03, 39.33], [2.34, 9.76, 39.33], [3.85, 15.82, 38.06], [1.11, 16.06, 38.06], [1.11, 9.87, 37.9], [3.85, 13.92, 37.9], [3.85, 12.02, 37.73], [1.11, 11.77, 37.73], [1.11, 14.98, 36.46], [3.85, 0.71, 36.46], [5.22, 11.89, 36.46], [2.48, 11.89, 36.46], [2.34, 9.98, 36.46], [2.62, 13.81, 36.46], [5.36, 9.98, 36.46], [5.08, 13.81, 36.46], [1.11, 11.77, 35.18], [3.85, 12.02, 35.18], [3.85, 13.92, 35.02], [1.11, 9.87, 35.02], [1.11, 16.06, 34.86], [3.85, 15.82, 34.86], [3.85, 10.94, 33.58], [1.11, 12.85, 33.58], [2.48, 15.94, 33.58], [5.22, 15.94, 33.58], [5.08, 14.03, 33.58], [5.36, 9.76, 33.58], [2.62, 14.03, 33.58], [2.34, 9.76, 33.58], [3.85, 15.82, 32.31], [1.11, 16.06, 32.31], [1.11, 9.87, 32.14], [3.85, 13.92, 32.14], [3.85, 12.02, 31.98], [1.11, 11.77, 31.98], [1.12, 15.0, 30.7], [3.85, 0.76, 30.72], [5.22, 11.89, 30.7], [2.48, 11.88, 30.7], [2.33, 9.98, 30.68], [2.6, 13.81, 30.77], [5.35, 9.99, 30.73], [5.11, 13.8, 30.8], [1.12, 11.76, 29.4], [3.84, 12.07, 29.46], [3.86, 13.99, 29.44], [1.06, 9.89, 29.2], [1.18, 16.08, 29.13], [3.93, 15.84, 29.16], [3.8, 10.96, 27.87], [1.28, 12.77, 27.74], [2.57, 16.02, 27.81], [5.33, 15.82, 27.93], [5.18, 13.97, 28.12], [5.23, 9.76, 27.93], [2.65, 14.15, 28.02], [2.39, 9.64, 27.82], [4.04, 15.62, 26.5], [3.92, 13.55, 26.89], [2.81, 12.15, 26.52], [3.86, 4.25, 46.79], [3.85, 5.85, 46.25], [3.85, 7.66, 46.32], [3.85, 2.86, 45.5], [1.11, 4.84, 44.92], [2.6, 7.98, 44.96], [5.1, 7.98, 44.95], [5.15, 6.03, 45.02], [5.27, 1.64, 45.02], [2.55, 6.03, 45.02], [2.43, 1.64, 45.02], [3.85, 7.68, 43.66], [1.11, 7.96, 43.9], [1.11, 1.83, 43.77], [3.85, 5.81, 43.55], [3.85, 3.96, 43.51], [1.11, 3.67, 43.5], [1.11, 6.93, 42.22], [3.85, 8.89, 42.15], [5.2, 3.78, 42.22], [2.5, 3.78, 42.22], [2.32, 1.9, 42.21], [2.59, 5.71, 42.18], [5.37, 1.9, 42.21], [5.1, 5.71, 42.18], [1.11, 3.68, 40.94], [3.85, 3.92, 40.94], [3.85, 5.83, 40.77], [1.11, 1.78, 40.77], [1.11, 7.97, 40.61], [3.85, 7.73, 40.61], [3.85, 2.85, 39.33], [1.11, 4.76, 39.33], [2.48, 7.85, 39.33], [5.22, 7.85, 39.33], [5.08, 5.94, 39.33], [5.36, 1.67, 39.33], [2.62, 5.93, 39.33], [2.34, 1.67, 39.33], [3.85, 7.73, 38.06], [1.11, 7.97, 38.06], [1.11, 1.78, 37.9], [3.85, 5.83, 37.9], [3.85, 3.93, 37.73], [1.11, 3.68, 37.73], [1.11, 6.89, 36.46], [3.85, 8.8, 36.46], [5.22, 3.8, 36.46], [2.48, 3.8, 36.46], [2.34, 1.89, 36.46], [2.62, 5.72, 36.46], [5.36, 1.89, 36.46], [5.08, 5.71, 36.46], [1.11, 3.68, 35.18], [3.85, 3.92, 35.18], [3.85, 5.83, 35.02], [1.11, 1.78, 35.02], [1.11, 7.97, 34.86], [3.85, 7.73, 34.86], [3.85, 2.85, 33.58], [1.11, 4.76, 33.58], [2.48, 7.85, 33.58], [5.22, 7.85, 33.58], [5.08, 5.94, 33.58], [5.36, 1.67, 33.58], [2.62, 5.93, 33.58], [2.34, 1.67, 33.58], [3.85, 7.73, 32.31], [1.11, 7.97, 32.31], [1.11, 1.78, 32.14], [3.85, 5.83, 32.14], [3.85, 3.93, 31.98], [1.11, 3.68, 31.98], [1.11, 6.9, 30.7], [3.85, 8.82, 30.68], [5.22, 3.78, 30.7], [2.48, 3.79, 30.69], [2.34, 1.92, 30.73], [2.61, 5.7, 30.72], [5.37, 1.91, 30.68], [5.09, 5.7, 30.71], [1.1, 3.66, 29.37], [3.86, 3.94, 29.42], [3.86, 5.82, 29.29], [1.15, 1.78, 29.17], [1.05, 7.96, 29.1], [3.83, 7.66, 29.12], [3.89, 2.8, 27.85], [1.01, 4.67, 27.75], [2.43, 7.79, 27.93], [5.19, 7.96, 27.76], [5.06, 5.97, 27.75], [5.32, 1.52, 27.73], [2.52, 5.9, 27.89], [2.45, 1.63, 27.93], [3.8, 7.7, 26.53], [3.66, 5.84, 26.5], [3.95, 4.07, 26.31]], "relaxed_positions_A": [[1.62, 3.78, 6.97], [3.43, 8.18, 7.08], [3.71, 16.05, 7.17], [3.98, 12.14, 7.35], [0.82, 13.6, 7.65], [3.8, 5.36, 7.68], [2.83, 14.69, 8.5], [5.03, 7.14, 7.81], [2.66, 4.1, 8.28], [5.42, 12.18, 8.3], [2.8, 9.57, 8.59], [5.06, 1.06, 8.22], [0.51, 10.44, 8.24], [3.34, 2.44, 8.68], [1.56, 4.74, 9.52], [1.95, 12.26, 9.61], [1.49, 16.1, 9.5], [4.36, 8.05, 9.63], [1.63, 8.14, 9.72], [4.22, 16.12, 9.82], [4.72, 12.56, 9.93], [4.21, 4.49, 10.17], [0.53, 2.42, 10.54], [3.42, 10.36, 10.82], [2.56, 1.27, 10.9], [0.11, 9.26, 11.04], [2.84, 12.1, 11.11], [0.1, 4.11, 11.17], [2.72, 6.79, 11.17], [5.44, 14.88, 11.28], [0.62, 5.87, 11.58], [3.19, 13.9, 11.49], [1.51, 11.81, 12.24], [2.04, 3.73, 12.25], [1.53, 0.03, 12.4], [4.36, 8.11, 12.42], [1.61, 8.12, 12.52], [4.28, 0.02, 12.54], [4.77, 3.78, 12.72], [4.2, 11.85, 12.82], [0.51, 13.89, 13.48], [3.34, 5.83, 13.55], [2.75, 14.92, 13.74], [0.08, 6.83, 13.76], [2.84, 4.06, 13.81], [0.1, 12.13, 13.9], [2.81, 9.36, 13.95], [0.02, 1.27, 13.97], [0.6, 10.36, 14.16], [3.25, 2.29, 14.23], [1.47, 4.33, 14.89], [2.03, 12.4, 14.98], [1.55, 16.16, 15.17], [4.35, 8.06, 15.18], [1.61, 8.06, 15.26], [4.28, 16.16, 15.27], [4.77, 12.4, 15.46], [4.2, 4.33, 15.56], [0.51, 2.29, 16.22], [3.34, 10.36, 16.29], [2.75, 1.27, 16.48], [0.08, 9.36, 16.5], [2.84, 12.13, 16.54], [0.1, 4.06, 16.64], [2.81, 6.83, 16.69], [0.02, 14.92, 16.7], [0.6, 5.83, 16.89], [3.25, 13.89, 16.96], [1.47, 11.85, 17.62], [2.03, 3.78, 17.72], [1.55, 0.02, 17.91], [4.35, 8.12, 17.92], [1.61, 8.12, 18.0], [4.28, 0.02, 18.01], [4.77, 3.78, 18.2], [4.2, 11.85, 18.3], [0.51, 13.89, 18.96], [3.34, 5.83, 19.03], [2.75, 14.92, 19.21], [0.08, 6.83, 19.23], [2.84, 4.06, 19.28], [0.1, 12.13, 19.38], [2.81, 9.36, 19.42], [0.02, 1.27, 19.44], [0.6, 10.36, 19.63], [3.25, 2.29, 19.7], [1.47, 4.33, 20.36], [2.03, 12.4, 20.46], [1.54, 16.18, 20.65], [4.39, 8.03, 20.69], [1.7, 8.05, 20.82], [4.24, 0.02, 20.74], [4.76, 12.46, 20.93], [4.24, 4.35, 21.0], [0.47, 2.27, 21.67], [3.44, 10.36, 21.67], [2.7, 1.33, 21.96], [0.16, 9.22, 22.08], [2.88, 12.07, 21.95], [0.06, 4.01, 22.17], [3.02, 6.84, 22.23], [5.44, 15.0, 22.15], [0.65, 5.76, 22.45], [3.2, 13.83, 22.5], [1.46, 11.68, 22.97], [1.92, 3.65, 23.25], [1.46, 0.08, 23.41], [4.53, 7.95, 23.44], [1.77, 8.06, 23.63], [4.25, 16.13, 23.56], [4.61, 3.78, 23.63], [4.08, 11.73, 23.78], [0.62, 13.72, 24.14], [2.77, 5.7, 24.88], [2.64, 14.92, 24.51], [0.54, 6.63, 24.6], [2.62, 3.61, 24.92], [0.15, 11.98, 24.53], [2.57, 9.41, 25.51], [5.42, 1.09, 25.41], [0.63, 10.29, 24.93], [3.09, 1.91, 25.02], [1.19, 3.71, 25.97], [1.21, 15.79, 26.45], [1.17, 7.87, 26.42], [5.25, 12.43, 26.23], [3.86, 12.34, 46.79], [3.85, 13.94, 46.25], [3.85, 15.75, 46.32], [3.85, 10.95, 45.5], [1.11, 12.93, 44.92], [2.6, 16.07, 44.96], [5.1, 16.07, 44.96], [5.15, 14.12, 45.02], [5.27, 9.73, 45.02], [2.55, 14.12, 45.02], [2.43, 9.73, 45.03], [3.85, 15.77, 43.67], [1.11, 16.05, 43.9], [1.11, 9.92, 43.77], [3.85, 13.9, 43.55], [3.85, 12.05, 43.52], [1.11, 11.76, 43.5], [1.11, 15.02, 42.22], [3.85, 0.79, 42.15], [5.2, 11.87, 42.22], [2.5, 11.87, 42.22], [2.32, 9.99, 42.21], [2.59, 13.8, 42.18], [5.37, 9.99, 42.21], [5.1, 13.8, 42.18], [1.11, 11.77, 40.94], [3.85, 12.01, 40.94], [3.85, 13.91, 40.77], [1.11, 9.87, 40.77], [1.11, 16.06, 40.61], [3.85, 15.82, 40.61], [3.85, 10.94, 39.34], [1.11, 12.85, 39.33], [2.48, 15.94, 39.33], [5.22, 15.94, 39.34], [5.08, 14.02, 39.34], [5.36, 9.76, 39.33], [2.62, 14.02, 39.34], [2.34, 9.76, 39.33], [3.85, 15.82, 38.06], [1.11, 16.06, 38.06], [1.11, 9.87, 37.9], [3.85, 13.92, 37.9], [3.85, 12.01, 37.73], [1.11, 11.77, 37.73], [1.11, 14.98, 36.46], [3.85, 0.71, 36.46], [5.22, 11.89, 36.46], [2.48, 11.89, 36.46], [2.34, 9.98, 36.46], [2.62, 13.81, 36.46], [5.36, 9.98, 36.46], [5.08, 13.8, 36.46], [1.11, 11.77, 35.18], [3.85, 12.01, 35.18], [3.85, 13.91, 35.02], [1.11, 9.87, 35.02], [1.11, 16.06, 34.86], [3.85, 15.82, 34.86], [3.85, 10.94, 33.58], [1.11, 12.85, 33.58], [2.48, 15.94, 33.58], [5.22, 15.94, 33.58], [5.08, 14.02, 33.58], [5.36, 9.76, 33.58], [2.62, 14.02, 33.58], [2.34, 9.76, 33.58], [3.85, 15.82, 32.31], [1.11, 16.06, 32.31], [1.11, 9.87, 32.15], [3.85, 13.92, 32.14], [3.85, 12.01, 31.98], [1.11, 11.77, 31.98], [1.12, 15.0, 30.7], [3.85, 0.75, 30.72], [5.22, 11.89, 30.71], [2.48, 11.88, 30.71], [2.33, 9.97, 30.67], [2.6, 13.81, 30.76], [5.35, 9.99, 30.72], [5.1, 13.8, 30.78], [1.12, 11.76, 29.4], [3.84, 12.06, 29.45], [3.86, 13.99, 29.43], [1.06, 9.88, 29.19], [1.17, 16.08, 29.11], [3.92, 15.84, 29.15], [3.8, 10.95, 27.87], [1.26, 12.76, 27.74], [2.56, 16.02, 27.81], [5.32, 15.82, 27.91], [5.17, 13.98, 28.08], [5.24, 9.75, 27.91], [2.64, 14.15, 28.0], [2.38, 9.64, 27.8], [4.03, 15.65, 26.48], [3.9, 13.53, 26.87], [2.78, 12.15, 26.5], [3.86, 4.25, 46.79], [3.85, 5.84, 46.25], [3.85, 7.66, 46.32], [3.85, 2.86, 45.5], [1.11, 4.83, 44.92], [2.6, 7.98, 44.96], [5.1, 7.98, 44.96], [5.15, 6.03, 45.02], [5.27, 1.64, 45.02], [2.55, 6.03, 45.02], [2.43, 1.64, 45.03], [3.85, 7.68, 43.67], [1.11, 7.96, 43.9], [1.11, 1.83, 43.77], [3.85, 5.81, 43.55], [3.85, 3.96, 43.52], [1.11, 3.67, 43.5], [1.11, 6.92, 42.22], [3.85, 8.88, 42.15], [5.2, 3.77, 42.22], [2.5, 3.77, 42.22], [2.32, 1.9, 42.21], [2.59, 5.71, 42.18], [5.37, 1.9, 42.21], [5.1, 5.71, 42.18], [1.11, 3.68, 40.94], [3.85, 3.92, 40.94], [3.85, 5.82, 40.77], [1.11, 1.78, 40.77], [1.11, 7.97, 40.61], [3.85, 7.72, 40.61], [3.85, 2.84, 39.34], [1.11, 4.76, 39.33], [2.48, 7.84, 39.33], [5.22, 7.85, 39.34], [5.08, 5.93, 39.34], [5.36, 1.67, 39.33], [2.62, 5.93, 39.34], [2.34, 1.67, 39.33], [3.85, 7.72, 38.06], [1.11, 7.97, 38.06], [1.11, 1.78, 37.9], [3.85, 5.82, 37.9], [3.85, 3.92, 37.73], [1.11, 3.68, 37.73], [1.11, 6.89, 36.46], [3.85, 8.8, 36.46], [5.22, 3.8, 36.46], [2.48, 3.8, 36.46], [2.34, 1.89, 36.46], [2.62, 5.72, 36.46], [5.36, 1.88, 36.46], [5.08, 5.71, 36.46], [1.11, 3.68, 35.18], [3.85, 3.92, 35.18], [3.85, 5.82, 35.02], [1.11, 1.78, 35.02], [1.11, 7.97, 34.86], [3.85, 7.72, 34.86], [3.85, 2.84, 33.58], [1.11, 4.76, 33.58], [2.48, 7.84, 33.58], [5.22, 7.85, 33.58], [5.08, 5.93, 33.58], [5.36, 1.67, 33.58], [2.62, 5.93, 33.58], [2.34, 1.67, 33.58], [3.85, 7.72, 32.31], [1.11, 7.97, 32.31], [1.11, 1.78, 32.15], [3.85, 5.82, 32.14], [3.85, 3.92, 31.98], [1.11, 3.68, 31.98], [1.11, 6.9, 30.71], [3.85, 8.81, 30.69], [5.22, 3.78, 30.7], [2.48, 3.79, 30.7], [2.35, 1.92, 30.72], [2.61, 5.7, 30.71], [5.37, 1.9, 30.67], [5.09, 5.7, 30.7], [1.1, 3.66, 29.37], [3.86, 3.94, 29.41], [3.86, 5.81, 29.29], [1.16, 1.78, 29.18], [1.05, 7.96, 29.08], [3.82, 7.66, 29.11], [3.88, 2.8, 27.85], [1.0, 4.66, 27.74], [2.42, 7.78, 27.92], [5.18, 7.95, 27.76], [5.06, 5.96, 27.73], [5.32, 1.53, 27.7], [2.51, 5.89, 27.88], [2.44, 1.63, 27.91], [3.79, 7.69, 26.51], [3.66, 5.83, 26.49], [3.93, 4.05, 26.31]], "largest_force_eV_per_A": 0.032}, "notes_on_the_results": {"warnings": ["Bi₂MoO₆'s bare levels, and so the dipole, are those of its partly filled plane, and may be far from a real surface's. So may the line-up, where the crystals hardly bond.", "ZnAl₂O₄'s bare levels, and so the dipole, are those of its partly filled plane, and may be far from a real surface's. So may the line-up, where the crystals hardly bond."]}, "run_times": ["structure search with the learned potential PET-MAD and D3 (322 atoms): 1,484 s on 16 vCPUs (Intel Xeon).", "r²SCAN+rVV10 potentials and edges of a bulk crystal in our DFT code, 2 runs (14 to 36 atoms): 7 to 11 s each on 16 vCPUs (AMD EPYC).", "HSE06 band edges of a bulk crystal in our DFT code (36 atoms): 47 s on 60 vCPUs (AMD EPYC).", "HSE06 band edges of a bulk crystal in our DFT code (14 atoms): 9 s on 16 vCPUs (AMD EPYC).", "r²SCAN+rVV10 relaxation of a slab in our DFT code, 3 runs (322 atoms): 455 to 1,140 s each on 60 vCPUs (AMD EPYC).", "r²SCAN+rVV10 single point of a slab in our DFT code, 3 runs (322 atoms): 176 to 354 s each on 60 vCPUs (AMD EPYC).", "r²SCAN+rVV10 relaxation of a slab in our DFT code, 4 runs (126 to 196 atoms): 150 to 240 s each on 16 vCPUs (AMD EPYC).", "r²SCAN+rVV10 single point of a slab in our DFT code, 4 runs (126 to 196 atoms): 71 to 142 s each on 16 vCPUs (AMD EPYC, Intel Xeon)."]}